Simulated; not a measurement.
{"material": "I-42d ZnGeP₂(100) on Cm InGa₃N₄(010) [wurtzite (11-20)]", "family": "junctions of semiconductors and insulators", "design": {"substrate": "InGa3N4", "film": "ZnGeP2", "fit": 1}, "method": "One abrupt interface between two stoichiometric slabs in vacuum, at 0 K, with the film strained to the substrate. Indices are on the axes of each space group's standard setting. Each crystal was relaxed beforehand in r²SCAN+rVV10 in VASP. The learned potential PET-MAD ranked its faces and endings, and with D3 chose the arrangement, and but for magnetic metals and some other magnets set the film's thinning and inner displacements and each slab's far face, which DFT holds as they are. r²SCAN+rVV10 in our DFT code (PAW, 480 eV, dipole correction) relaxed up to 6 Å on each side of the interface, and the same atoms of each slab alone, for up to three pairs of endings. The values are those of the pair with the highest work of separation less the cost of its two cuts, which is the potential's less what the bare slabs gain in DFT. Band edges are those of the unstrained bulk crystals in HSE06, plus any spin–orbit shift from r²SCAN in VASP, lined up by the atoms' potentials in each slab's middle, and followed to the interface along any field there.", "check_against_measurements": {"summary": "The valence offsets were compared with published measurements on 103 pairs, whatever face was measured, and the conduction offsets on 40, many of them derived from measured gaps. They were 0.91 and 0.93 eV off (root mean square). Half of the valence offsets were within 0.38 eV, but 19 missed by over 1 eV, and the worst by 3.9 eV. Sorted afterwards, those with a face that is said to be made neutral by a partly filled plane, or with a warning of a field, did no better than predicting no change, and those with a gap of over 6 eV were about 1.2 eV off. The work and the dipole are unchecked. About a fifth of the library was added after this comparison: most of its magnets, ordered alloys and semimetals, every crystal of over 24 atoms, and those with Pr, Nd or a noble gas.", "properties": {"valence offset": {"bar": "missed, with a mean error in a change of 0.92 eV, against a bar of 0.35 and 1.76 for predicting no change", "least_change_taken_as_resolved": "0.95 eV"}, "conduction offset": {"bar": "missed, with a mean error in a change of 0.70 eV, against a bar of 0.35 and 1.42 for predicting no change", "least_change_taken_as_resolved": "0.95 eV"}}}, "warnings": ["InGa₃N₄ is a small ordered cell, which stands for a crystal whose mixed atoms are usually disordered. Its gap and band edges may differ from a random one's by a few tenths of an eV.", "Nothing tests how far the two crystals would react in time, or whether this interface could be grown. Other faces, endings or oxygen contents can give very different values."], "caution": "Some of these results are doubtful; see the notes after them.", "substrate": {"formula": "InGa3N4", "space_group": "Cm", "lattice_lengths_A": [12.058, 3.263, 5.677], "face": "(010)", "cells_in_the_ending": 1, "outer_planes_before_relaxing": "InGa₃N₄, InGa₃N₄ at 1.6 Å", "on_the_relaxed_bare_face": "each element's outermost atom lies at a depth of 0.0 Å for N, 0.1 Å for In and 0.4 Å for Ga", "hse06_gap_eV": 2.19, "r2scan_rvv10_gap_without_spin_orbit_coupling_eV": 1.36, "spin_orbit_coupling_included": true, "bare_ionisation_energy_eV": 6.17, "bare_electron_affinity_eV": 3.99}, "film": {"formula": "ZnGeP2", "space_group": "I-42d", "lattice_lengths_A": [5.432, 5.432, 10.681], "face": "(100)", "cells_in_the_ending": 1, "outer_planes_before_relaxing": "ZnGe, P₄ at 1.4 Å, Zn₂Ge₂ at 2.7 Å (the cut goes through a plane of Zn₂Ge₂, and leaves it partly filled, with ZnGe)", "on_the_relaxed_bare_face": "each element's outermost atom lies at a depth of 0.0 Å for Ge, 1.3 Å for Zn and 1.5 Å for P", "note": "The lattice lengths are the unstrained crystal's, and the bare levels the strained film's.", "hse06_gap_eV": 1.87, "r2scan_rvv10_gap_without_spin_orbit_coupling_eV": 1.39, "spin_orbit_coupling_included": true, "bare_ionisation_energy_eV": 5.02, "bare_electron_affinity_eV": 3.16}, "fit": "1 cell of ZnGeP₂(100) on 1 of InGa₃N₄(010), with [010] along [001], in 60.5 Å² and 184 atoms; the film is strained by +4.5% and −0.2% in the plane and −1.9% along its normal", "values": {"valence_offset_eV": 0.52, "conduction_offset_eV": 0.2, "work_of_separation_J_per_m2": 1.56, "shortest_distance_across_A": 1.86, "interface_dipole_eV": -0.63, "alignment": "staggered (type II), with the lower conduction edge in InGa₃N₄ and the higher valence edge in ZnGeP₂"}, "standard_errors": {}, "definitions": {"valence_offset_eV": "The film's valence edge less the substrate's.", "conduction_offset_eV": "The film's conduction edge less the substrate's.", "work_of_separation_J_per_m2": "The energy to part the interface into two relaxed slabs, with the film still strained.", "shortest_distance_across_A": "The shortest distance between an atom of the substrate and one of the film.", "interface_dipole_eV": "How far joining raises the film's levels against the substrate's, from where a common vacuum level puts them."}, "search": ["the learned potential PET-MAD, with D3's dispersion, relaxed 32 placings of 2 pairs of endings, and has a work of separation of 1.59 J/m² for this one", "InGa₃N₄ ends, before relaxing and in one cell of its face, in InGa₃N₄, InGa₃N₄ at 1.6 Å", "ZnGeP₂ ends, before relaxing and in one cell of its face, in ZnGe, P₄ at 1.4 Å, Zn₂Ge₂ at 2.7 Å (the cut goes through a plane of Zn₂Ge₂, and leaves it partly filled, with ZnGe)", "InGa₃N₄'s indices are on its ordered cell's axes, and its (010) is the (11-20) face of its parent wurtzite"], "other_endings": ["in the same DFT with ZnGeP₂ ending in P₂, Zn₂Ge₂ at 1.4 Å, P₄ at 2.7 Å (the cut goes through a plane of P₄, and leaves it partly filled, with P₂), which ranks 0.19 J/m² behind: valence offset +1.31 eV, conduction offset +0.99 eV, dipole +0.77 eV and work of separation 1.27 J/m², with a bare ionisation energy of 5.64 eV for ZnGeP₂ and P–N nearest across (its joined cell's furthest atom, of Ge, moved 1.09 Å)"], "bonding": "shortest distance across 1.86 Å (Ge–N, the film's atom first); contacts within 1.17 times their covalent radii and 0.7 Å of both atoms' shortest: Ge–N 1.7 per nm² at 1.86 Å, Zn–N 1.7 per nm² at 1.96 Å, P–Ga 5.0 per nm² at 2.44–2.62 Å, P–In 1.7 per nm² at 2.53 Å", "structure": {"cell_A": [[5.677, 0.0, 0.0], [0.051, 10.665, 0.0], [0.0, 0.0, 60.48]], "symbols": "In Ga Ga Ga N N N N In Ga Ga Ga N N N N In Ga Ga Ga N N N N In Ga Ga Ga N N N N In Ga Ga Ga N N N N In Ga Ga Ga N N N N In Ga Ga Ga N N N N In Ga Ga Ga N N N N In Ga Ga Ga N N N N In Ga Ga Ga N N N N In Ga Ga Ga N N N N In Ga Ga Ga N N N N In Ga Ga Ga N N N N In Ga Ga Ga N N N N Zn Ge P P P P Zn Zn Ge Ge P P P P Zn Zn Ge Ge P P P P Zn Zn Ge Ge P P P P Zn Zn Ge Ge P P P P Zn Zn Ge Ge P P P P Zn Zn Ge Ge P P P P Zn Zn Ge Ge P P P P Zn Zn Ge Ge P P P P Zn Ge", "substrate_atoms": 112, "positions_from_the_learned_potential_A": [[2.76, 5.26, 7.74], [1.18, 2.55, 8.04], [2.64, 10.59, 8.01], [1.16, 7.87, 8.09], [2.9, 3.23, 7.8], [0.99, 0.77, 7.58], [2.8, 8.75, 7.93], [0.87, 6.09, 7.74], [5.63, 0.02, 9.26], [3.83, 8.04, 9.4], [5.7, 5.36, 9.33], [3.82, 2.66, 9.38], [5.69, 8.57, 9.45], [3.92, 6.1, 9.29], [0.02, 3.35, 9.39], [3.65, 0.7, 9.4], [2.88, 5.35, 10.99], [0.97, 2.7, 11.05], [2.79, 0.01, 11.04], [0.98, 7.96, 11.06], [2.87, 3.22, 11.03], [1.02, 0.77, 10.97], [2.85, 8.67, 11.05], [0.86, 6.0, 11.01], [0.0, 0.0, 12.65], [3.82, 8.04, 12.65], [5.67, 5.35, 12.65], [3.78, 2.62, 12.65], [0.04, 8.54, 12.65], [3.91, 6.12, 12.65], [5.66, 3.35, 12.65], [3.67, 0.67, 12.65], [2.87, 5.33, 14.28], [0.95, 2.71, 14.28], [2.81, 0.02, 14.28], [0.97, 7.96, 14.28], [2.86, 3.21, 14.28], [1.05, 0.78, 14.28], [2.85, 8.68, 14.28], [0.86, 6.0, 14.28], [0.0, 0.0, 15.91], [3.82, 8.04, 15.91], [5.67, 5.35, 15.91], [3.78, 2.62, 15.91], [0.04, 8.54, 15.91], [3.91, 6.12, 15.91], [5.66, 3.35, 15.91], [3.67, 0.67, 15.91], [2.87, 5.33, 17.54], [0.95, 2.71, 17.54], [2.81, 0.02, 17.54], [0.97, 7.96, 17.54], [2.86, 3.21, 17.54], [1.05, 0.78, 17.54], [2.85, 8.68, 17.54], [0.86, 6.0, 17.54], [0.0, 0.0, 19.17], [3.82, 8.04, 19.17], [5.67, 5.35, 19.17], [3.78, 2.62, 19.17], [0.04, 8.54, 19.17], [3.91, 6.12, 19.17], [5.66, 3.35, 19.17], [3.67, 0.67, 19.17], [2.87, 5.33, 20.81], [0.95, 2.71, 20.81], [2.81, 0.02, 20.81], [0.97, 7.96, 20.81], [2.86, 3.21, 20.81], [1.05, 0.78, 20.81], [2.85, 8.68, 20.81], [0.86, 6.0, 20.81], [0.0, 0.0, 22.44], [3.82, 8.04, 22.44], [5.67, 5.35, 22.44], [3.78, 2.62, 22.44], [0.04, 8.54, 22.44], [3.91, 6.12, 22.44], [5.66, 3.35, 22.44], [3.67, 0.67, 22.44], [2.87, 5.33, 24.07], [0.95, 2.71, 24.07], [2.81, 0.02, 24.07], [0.97, 7.96, 24.07], [2.86, 3.21, 24.07], [1.05, 0.78, 24.07], [2.85, 8.68, 24.07], [0.86, 6.0, 24.07], [0.0, 0.02, 25.73], [3.83, 8.06, 25.7], [5.66, 5.34, 25.68], [3.8, 2.63, 25.68], [5.72, 8.56, 25.65], [3.9, 6.12, 25.75], [5.67, 3.35, 25.65], [3.66, 0.67, 25.7], [2.8, 5.34, 27.34], [0.98, 2.72, 27.3], [2.8, 0.04, 27.34], [0.96, 8.02, 27.31], [2.86, 3.23, 27.31], [1.02, 0.79, 27.4], [2.85, 8.67, 27.36], [0.82, 6.07, 27.32], [5.69, 10.65, 29.06], [3.92, 8.04, 28.9], [5.59, 5.32, 28.83], [3.95, 2.63, 28.84], [5.69, 8.59, 28.82], [3.76, 6.06, 29.19], [5.64, 3.47, 28.71], [3.63, 0.74, 28.94], [2.18, 2.11, 52.9], [2.39, 7.51, 52.65], [3.84, 9.02, 52.77], [0.52, 0.68, 52.71], [0.83, 5.97, 52.61], [3.8, 3.62, 52.54], [5.03, 7.44, 51.24], [2.13, 10.24, 51.26], [5.1, 2.11, 51.24], [2.23, 4.7, 51.13], [0.78, 3.42, 49.82], [3.6, 6.12, 49.84], [3.65, 0.78, 49.9], [0.79, 8.79, 49.88], [2.22, 2.08, 48.53], [5.06, 4.79, 48.52], [2.21, 7.47, 48.54], [5.06, 10.12, 48.55], [3.65, 8.78, 47.22], [0.73, 0.78, 47.2], [0.83, 6.12, 47.21], [3.62, 3.45, 47.19], [5.06, 7.44, 45.87], [2.23, 10.12, 45.87], [5.03, 2.12, 45.87], [2.21, 4.78, 45.87], [0.78, 3.45, 44.56], [3.59, 6.12, 44.54], [3.65, 0.78, 44.54], [0.81, 8.78, 44.53], [2.19, 2.11, 43.2], [5.05, 4.79, 43.2], [2.22, 7.46, 43.2], [5.07, 10.11, 43.2], [3.65, 8.78, 41.89], [0.73, 0.78, 41.87], [0.83, 6.12, 41.88], [3.62, 3.45, 41.86], [5.06, 7.44, 40.54], [2.23, 10.12, 40.54], [5.03, 2.12, 40.54], [2.21, 4.78, 40.54], [0.78, 3.45, 39.22], [3.59, 6.12, 39.21], [3.65, 0.78, 39.21], [0.81, 8.78, 39.2], [2.19, 2.11, 37.87], [5.05, 4.79, 37.87], [2.22, 7.46, 37.87], [5.07, 10.11, 37.87], [3.65, 8.78, 36.56], [0.73, 0.78, 36.54], [0.83, 6.12, 36.55], [3.62, 3.45, 36.53], [5.01, 7.4, 35.21], [2.25, 10.14, 35.22], [5.02, 2.11, 35.21], [2.22, 4.79, 35.2], [0.78, 3.47, 33.92], [3.57, 6.12, 33.81], [3.66, 0.76, 33.88], [0.77, 8.78, 33.97], [2.22, 2.17, 32.6], [5.15, 4.78, 32.47], [2.14, 7.58, 32.56], [5.17, 10.1, 32.56], [3.6, 8.83, 31.27], [0.58, 1.0, 31.29], [0.85, 6.21, 31.09], [3.7, 3.31, 31.18], [2.59, 0.13, 30.48], [2.81, 5.22, 30.54]], "relaxed_positions_A": [[2.76, 5.26, 7.74], [1.18, 2.55, 8.04], [2.64, 10.59, 8.01], [1.16, 7.87, 8.09], [2.9, 3.23, 7.8], [0.99, 0.77, 7.58], [2.8, 8.75, 7.93], [0.87, 6.09, 7.74], [5.63, 0.02, 9.26], [3.83, 8.04, 9.4], [5.7, 5.36, 9.33], [3.82, 2.66, 9.38], [5.69, 8.57, 9.45], [3.92, 6.1, 9.29], [0.02, 3.35, 9.39], [3.65, 0.7, 9.4], [2.88, 5.35, 10.99], [0.97, 2.7, 11.05], [2.79, 0.01, 11.04], [0.98, 7.96, 11.06], [2.87, 3.22, 11.03], [1.02, 0.77, 10.97], [2.85, 8.67, 11.05], [0.86, 6.0, 11.01], [0.0, 0.0, 12.65], [3.82, 8.04, 12.65], [5.67, 5.35, 12.65], [3.78, 2.62, 12.65], [0.04, 8.54, 12.65], [3.91, 6.12, 12.65], [5.66, 3.35, 12.65], [3.67, 0.67, 12.65], [2.87, 5.33, 14.28], [0.95, 2.71, 14.28], [2.81, 0.02, 14.28], [0.97, 7.96, 14.28], [2.86, 3.21, 14.28], [1.05, 0.78, 14.28], [2.85, 8.68, 14.28], [0.86, 6.0, 14.28], [0.0, 0.0, 15.91], [3.82, 8.04, 15.91], [5.67, 5.35, 15.91], [3.78, 2.62, 15.91], [0.04, 8.54, 15.91], [3.91, 6.12, 15.91], [5.66, 3.35, 15.91], [3.67, 0.67, 15.91], [2.87, 5.33, 17.54], [0.95, 2.71, 17.54], [2.81, 0.02, 17.54], [0.97, 7.96, 17.54], [2.86, 3.21, 17.54], [1.05, 0.78, 17.54], [2.85, 8.68, 17.54], [0.86, 6.0, 17.54], [0.0, 0.0, 19.17], [3.82, 8.04, 19.17], [5.67, 5.35, 19.17], [3.78, 2.62, 19.17], [0.04, 8.54, 19.17], [3.91, 6.12, 19.17], [5.66, 3.35, 19.17], [3.67, 0.67, 19.17], [2.87, 5.33, 20.81], [0.95, 2.71, 20.81], [2.81, 0.02, 20.81], [0.97, 7.96, 20.81], [2.86, 3.21, 20.81], [1.05, 0.78, 20.81], [2.85, 8.68, 20.81], [0.86, 6.0, 20.81], [0.0, 0.0, 22.44], [3.82, 8.04, 22.44], [5.67, 5.35, 22.44], [3.78, 2.62, 22.44], [0.04, 8.54, 22.44], [3.91, 6.12, 22.44], [5.66, 3.35, 22.44], [3.67, 0.67, 22.44], [2.87, 5.33, 24.07], [0.95, 2.71, 24.07], [2.81, 0.02, 24.07], [0.97, 7.96, 24.07], [2.86, 3.21, 24.07], [1.05, 0.78, 24.07], [2.85, 8.68, 24.07], [0.86, 6.0, 24.07], [0.0, 0.02, 25.73], [3.83, 8.06, 25.7], [5.66, 5.34, 25.68], [3.8, 2.63, 25.68], [5.72, 8.56, 25.65], [3.89, 6.12, 25.75], [5.67, 3.35, 25.65], [3.66, 0.67, 25.7], [2.8, 5.34, 27.35], [0.98, 2.72, 27.3], [2.8, 0.04, 27.34], [0.96, 8.02, 27.31], [2.86, 3.23, 27.31], [1.02, 0.79, 27.4], [2.85, 8.67, 27.35], [0.81, 6.07, 27.31], [5.69, 10.66, 29.06], [3.93, 8.04, 28.91], [5.57, 5.32, 28.82], [3.94, 2.63, 28.85], [5.69, 8.6, 28.81], [3.77, 6.06, 29.19], [5.65, 3.47, 28.7], [3.63, 0.74, 28.94], [2.18, 2.1, 52.91], [2.38, 7.5, 52.67], [3.83, 9.01, 52.78], [0.51, 0.67, 52.72], [0.82, 5.96, 52.62], [3.79, 3.61, 52.55], [5.02, 7.43, 51.25], [2.12, 10.23, 51.28], [5.09, 2.1, 51.25], [2.22, 4.69, 51.14], [0.77, 3.41, 49.84], [3.59, 6.11, 49.85], [3.64, 0.77, 49.92], [0.78, 8.78, 49.89], [2.21, 2.07, 48.54], [5.05, 4.78, 48.54], [2.2, 7.46, 48.55], [5.05, 10.11, 48.56], [3.64, 8.77, 47.23], [0.72, 0.77, 47.22], [0.83, 6.11, 47.22], [3.61, 3.44, 47.2], [5.05, 7.43, 45.88], [2.22, 10.11, 45.88], [5.02, 2.11, 45.88], [2.2, 4.77, 45.88], [0.77, 3.44, 44.57], [3.58, 6.1, 44.55], [3.64, 0.77, 44.55], [0.8, 8.77, 44.54], [2.18, 2.1, 43.22], [5.04, 4.78, 43.22], [2.21, 7.44, 43.22], [5.06, 10.1, 43.22], [3.64, 8.77, 41.9], [0.72, 0.77, 41.89], [0.83, 6.11, 41.89], [3.61, 3.44, 41.87], [5.05, 7.43, 40.55], [2.22, 10.11, 40.55], [5.02, 2.11, 40.55], [2.2, 4.77, 40.55], [0.77, 3.44, 39.24], [3.58, 6.1, 39.22], [3.64, 0.77, 39.22], [0.8, 8.77, 39.21], [2.18, 2.1, 37.89], [5.04, 4.78, 37.89], [2.21, 7.44, 37.89], [5.06, 10.1, 37.89], [3.64, 8.77, 36.57], [0.72, 0.77, 36.56], [0.83, 6.11, 36.56], [3.61, 3.44, 36.54], [5.0, 7.39, 35.22], [2.25, 10.14, 35.23], [5.01, 2.1, 35.22], [2.21, 4.78, 35.21], [0.77, 3.45, 33.92], [3.57, 6.11, 33.8], [3.66, 0.74, 33.88], [0.77, 8.77, 33.98], [2.22, 2.16, 32.6], [5.16, 4.77, 32.47], [2.15, 7.57, 32.57], [5.18, 10.09, 32.56], [3.59, 8.83, 31.27], [0.56, 1.01, 31.3], [0.85, 6.21, 31.09], [3.68, 3.31, 31.18], [2.58, 0.15, 30.48], [2.79, 5.21, 30.53]], "largest_force_eV_per_A": 0.018}, "notes_on_the_results": {"known_limit": "Our DFT code often warns that a k-mesh, which is shifted off Γ, lacks the crystal's symmetry. For 107 bulk crystals with that warning, the HSE06 gaps were within 0.1 eV of VASP's. Its effect on the slabs is untested. ", "warnings": ["ZnGeP₂'s bare levels, and so the dipole, are those of its partly filled plane, and may be far from a real surface's. So may the line-up, where the crystals hardly bond."]}, "run_times": ["structure search with the learned potential PET-MAD and D3 (184 atoms): 363 s on 16 vCPUs (AMD EPYC).", "r²SCAN+rVV10 potentials and edges of a bulk crystal in our DFT code, 2 runs (8 atoms): 5 to 13 s each on 16 vCPUs (AMD EPYC).", "HSE06 band edges of a bulk crystal in our DFT code, 2 runs (8 atoms): 9 to 21 s each on 16 vCPUs (AMD EPYC, Intel Xeon).", "r²SCAN+rVV10 relaxation of a slab in our DFT code, 5 runs (72 to 184 atoms): 119 to 2,459 s each on 16 vCPUs (AMD EPYC, Intel Xeon).", "r²SCAN+rVV10 single point of a slab in our DFT code, 5 runs (72 to 184 atoms): 32 to 414 s each on 16 vCPUs (AMD EPYC, Intel Xeon)."]}